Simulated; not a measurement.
{"formula": "BiF3", "space_group": "Cmcm", "property": "band gap", "method": {"name": "HSE06, without phonons or spin–orbit coupling, but for the values that name the coupling", "program": "dft", "known_error": "In our tests on 56 compounds of Tl, Pb or Bi, HSE06 without spin–orbit coupling missed the measured gap by 0.5 eV on average, and was usually too wide."}, "notes": ["HSE06's band edges were sought on its k-mesh, at points where the ground state's bands lie at or near their edges, and where its own levels pointed to a narrower gap. So a place that symmetry doesn't fix is usually taken from those bands, and is only rough.", "The change that spin–orbit coupling makes to the gap is from HSE06 made self-consistent with it.", "In our tests on 16 gaps under 4 eV, HSE06 with the coupling was 0.2 eV narrower than measured on average, and it can be 1 eV narrower in an ionic crystal.", "Coordinates of k are in the reciprocal axes of the conventional cell.", "The remaining notes are on the crystal's structure and ground state.", "The crystal's relaxation began in space group Ama2 with 8 atoms in the primitive cell, and ended within 0.03 Å of the higher symmetry of space group Cmcm."], "caution": "The crystal's structure or ground state is in some doubt; see the notes after the results.", "values": {"band_gap_eV": 6.4, "gap_type": "direct", "valence_top_at": "near k = (0, 1, 0.27)", "conduction_bottom_at": "near k = (0, 1, 0.27)", "least_direct_gap_eV": 6.4, "band_gap_with_spin_orbit_eV": 5.52, "least_direct_gap_with_spin_orbit_eV": 5.52}, "structure": {"cell": {"a": 3.818, "b": 7.868, "c": 7.248}, "sites": [["Bi", "4c", 0, 0.2494, 0.25], ["F", "4c", 0, 0.968, 0.25], ["F", "8f", 0, 0.3358, 0.5732]], "relaxed_in": "r²SCAN", "starting_structure": "a guess, made by putting other elements into another crystal's structure, and relaxing or resizing it with learned potentials"}, "ground_state": {"method": "r²SCAN", "program": "dft", "energy_above_hull_meV_per_atom": 10, "band_gap_eV": 5.49, "band_gap_with_spin_orbit_eV": 4.61, "magnetic_order": "none"}, "notes_on_the_results": {"notes": ["The remaining notes are on the crystal's structure and ground state.", "The crystal lies 10 meV per atom above another structure of this formula, in space group Pnma."]}, "run_times": {"this_property": ["HSE06 single point with band energies, 2 runs (8 atoms, 75 k-points): 12 s (bands at 8 k-points) and 14 s (bands at 4 k-points) on 16 vCPUs (Intel Xeon).", "HSE06+SOC single point with band energies (8 atoms, 75 k-points, bands at 4 k-points): 48 s on 16 vCPUs (Intel Xeon).", "Together these used 20 vCPU-minutes."]}}